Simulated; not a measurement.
{"material": "P2/c GdTaO₄(001) on C2/m AlNbO₄(20-1)", "family": "junctions of semiconductors and insulators", "design": {"substrate": "AlNbO4", "film": "GdTaO4", "fit": 1}, "method": "One abrupt interface between two stoichiometric slabs in vacuum, at 0 K, with the film strained to the substrate. Indices are on the axes of each space group's standard setting. Each crystal was relaxed beforehand in r²SCAN+rVV10 in VASP. The learned potential PET-MAD ranked its faces and endings, and with D3 chose the arrangement, and but for magnetic metals and some other magnets set the film's thinning and inner displacements and each slab's far face, which DFT holds as they are. r²SCAN+rVV10 in our DFT code (PAW, 480 eV, dipole correction) relaxed up to 6 Å on each side of the interface, and the same atoms of each slab alone, for up to three pairs of endings. The values are those of the pair with the highest work of separation less the cost of its two cuts, which is the potential's less what the bare slabs gain in DFT. Band edges are those of the unstrained bulk crystals in HSE06, plus any spin–orbit shift from r²SCAN in VASP, lined up by the atoms' potentials in each slab's middle, and followed to the interface along any field there.", "check_against_measurements": {"summary": "The valence offsets were compared with published measurements on 103 pairs, whatever face was measured, and the conduction offsets on 40, many of them derived from measured gaps. They were 0.91 and 0.93 eV off (root mean square). Half of the valence offsets were within 0.38 eV, but 19 missed by over 1 eV, and the worst by 3.9 eV. Sorted afterwards, those with a face that is said to be made neutral by a partly filled plane, or with a warning of a field, did no better than predicting no change, and those with a gap of over 6 eV were about 1.2 eV off. The work and the dipole are unchecked. About a fifth of the library was added after this comparison: most of its magnets, ordered alloys and semimetals, every crystal of over 24 atoms, and those with Pr, Nd or a noble gas.", "properties": {"valence offset": {"bar": "missed, with a mean error in a change of 0.92 eV, against a bar of 0.35 and 1.76 for predicting no change", "least_change_taken_as_resolved": "0.95 eV"}, "conduction offset": {"bar": "missed, with a mean error in a change of 0.70 eV, against a bar of 0.35 and 1.42 for predicting no change", "least_change_taken_as_resolved": "0.95 eV"}}}, "known_limit": "Where our DFT code holds a lanthanide's 4f shell in the core, it uses pslibrary's PAW files with an added f projector. That projector was set by agreement with VASP, so a repeat in VASP isn't wholly independent. Our DFT code often warns that a k-mesh, which is shifted off Γ, lacks the crystal's symmetry. For 107 bulk crystals with that warning, the HSE06 gaps were within 0.1 eV of VASP's. Its effect on the slabs is untested.", "warnings": ["The 4f electrons of Gd are held in the core, as for a trivalent atom, by pslibrary's PAW files with an added f projector that was set by agreement with VASP.", "Nothing tests how far the two crystals would react in time, or whether this interface could be grown. Other faces, endings or oxygen contents can give very different values."], "caution": "Some of these results are doubtful; see the notes after them.", "substrate": {"formula": "AlNbO4", "space_group": "C2/m", "lattice_lengths_A": [12.107, 3.755, 6.469], "face": "(20-1)", "cells_in_the_ending": 1, "outer_planes_before_relaxing": "O, Nb at 0.6 Å, O₂ at 1.7 Å, AlO at 2.4 Å (the cut goes through a plane of Nb₂O, and leaves it partly filled, with Nb)", "on_the_relaxed_bare_face": "each element's outermost atom lies at a depth of 0.0 Å for O, 0.7 Å for Nb and 2.8 Å for Al", "hse06_gap_eV": 5.12, "r2scan_rvv10_gap_without_spin_orbit_coupling_eV": 4.04, "spin_orbit_coupling_included": true, "bare_ionisation_energy_eV": 7.09, "bare_electron_affinity_eV": 1.98}, "film": {"formula": "GdTaO4", "space_group": "P2/c", "lattice_lengths_A": [5.141, 5.462, 5.326], "face": "(001)", "cells_in_the_ending": 1, "outer_planes_before_relaxing": "O, O at 0.5 Å, GdTa at 1.3 Å, O at 2.1 Å (the cut goes through a plane of O₂, and leaves it partly filled, with O)", "on_the_relaxed_bare_face": "each element's outermost atom lies at a depth of 0.0 Å for O, 1.0 Å for Ta and 1.0 Å for Gd", "note": "The lattice lengths are the unstrained crystal's, and the bare levels the strained film's.", "hse06_gap_eV": 5.6, "r2scan_rvv10_gap_without_spin_orbit_coupling_eV": 4.54, "spin_orbit_coupling_included": true, "bare_ionisation_energy_eV": 8.46, "bare_electron_affinity_eV": 2.86}, "fit": "3 cells of GdTaO₄(001) on 3 of AlNbO₄(20-1), with [110] along [1-12], in 83.2 Å² and 270 atoms; the film is strained by +2.1% and −3.3% in the plane and +0.7% along its normal", "values": {"valence_offset_eV": -1.23, "conduction_offset_eV": -0.74, "work_of_separation_J_per_m2": 1.01, "shortest_distance_across_A": 2.01, "interface_dipole_eV": 0.14, "alignment": "staggered (type II), with the lower conduction edge in GdTaO₄ and the higher valence edge in AlNbO₄"}, "standard_errors": {}, "definitions": {"valence_offset_eV": "The film's valence edge less the substrate's.", "conduction_offset_eV": "The film's conduction edge less the substrate's.", "work_of_separation_J_per_m2": "The energy to part the interface into two relaxed slabs, with the film still strained.", "shortest_distance_across_A": "The shortest distance between an atom of the substrate and one of the film.", "interface_dipole_eV": "How far joining raises the film's levels against the substrate's, from where a common vacuum level puts them."}, "search": ["the learned potential PET-MAD, with D3's dispersion, relaxed 32 placings, and has a work of separation of 1.03 J/m² for this one", "AlNbO₄ ends, before relaxing and in one cell of its face, in O, Nb at 0.6 Å, O₂ at 1.7 Å, AlO at 2.4 Å (the cut goes through a plane of Nb₂O, and leaves it partly filled, with Nb)", "GdTaO₄ ends, before relaxing and in one cell of its face, in O, O at 0.5 Å, GdTa at 1.3 Å, O at 2.1 Å (the cut goes through a plane of O₂, and leaves it partly filled, with O)", "the potential has no spin, and was given Y in place of Gd"], "other_endings": [], "bonding": "shortest distance across 2.01 Å (O–Nb, the film's atom first); contacts within 1.17 times their covalent radii and 0.7 Å of both atoms' shortest: O–Nb 4.8 per nm² at 2.01–2.55 Å, Ta–O 1.2 per nm² at 2.09 Å, Gd–O 2.4 per nm² at 2.30–2.33 Å", "structure": {"cell_A": [[-1.877, 7.384, 0.0], [-11.265, 0.0, 0.0], [0.0, 0.0, 53.76]], "symbols": "O Nb O O O Al Al O O O O Nb Nb O O O O Al Al O O O O Nb Nb O O O O Al Al O O O O Nb Nb O O O O Al Al O O O Nb O O Nb O O O Al Al O O O O Nb Nb O O O O Al Al O O O O Nb Nb O O O O Al Al O O O O Nb Nb O O O O Al Al O O O Nb O O Nb O O O Al Al O O O O Nb Nb O O O O Al Al O O O O Nb Nb O O O O Al Al O O O O Nb Nb O O O O Al Al O O O Nb O O O Gd Ta O O O O Gd Ta O O O O Gd Ta O O O O Gd Ta O O O O Gd Ta O O O O Gd Ta O O O O Gd Ta O O O O Gd Ta O O O O Gd Ta O O O O Gd Ta O O O O Gd Ta O O O O Gd Ta O O O O Gd Ta O O O O Gd Ta O O O O Gd Ta O O O O Gd Ta O O O O Gd Ta O O O O Gd Ta O O O O Gd Ta O O O O Gd Ta O O O O Gd Ta O O", "substrate_atoms": 144, "positions_from_the_learned_potential_A": [[-3.75, 5.11, 6.73], [-5.63, 5.04, 7.45], [-5.63, 3.5, 8.35], [-5.64, 6.37, 8.61], [-3.75, 1.67, 9.28], [-5.63, 2.07, 9.5], [-3.75, 0.05, 10.18], [-5.63, 0.38, 10.38], [-5.63, 2.94, 11.09], [-5.63, 5.83, 11.13], [-3.76, 0.97, 11.97], [-5.63, 4.42, 12.23], [-5.63, 1.07, 12.52], [-3.76, 4.5, 12.79], [-3.75, 7.04, 13.62], [-5.63, 2.56, 13.65], [-5.63, 5.06, 14.32], [-3.75, 5.43, 14.5], [-5.63, 3.36, 15.3], [-3.75, 3.73, 15.48], [-3.75, 6.24, 16.15], [-5.63, 1.75, 16.18], [-5.63, 4.29, 17.01], [-5.63, 0.34, 17.29], [-3.75, 4.41, 17.56], [-3.75, 0.46, 17.84], [-3.75, 3.0, 18.67], [-3.75, 5.9, 18.7], [-5.63, 1.02, 19.37], [-3.75, 1.39, 19.55], [-3.75, 6.7, 20.35], [-5.63, 7.07, 20.53], [-3.75, 2.19, 21.2], [-3.75, 5.09, 21.23], [-5.63, 0.25, 22.05], [-3.76, 3.68, 22.33], [-3.76, 0.34, 22.62], [-5.64, 3.79, 22.86], [-5.67, 6.33, 23.74], [-3.75, 1.86, 23.7], [-3.77, 4.41, 24.42], [-5.64, 4.73, 24.71], [-3.77, 2.7, 25.31], [-5.6, 3.09, 25.56], [-5.54, 5.76, 26.28], [-3.78, 1.17, 26.25], [-5.72, 7.18, 27.36], [-3.99, 7.18, 28.31], [-11.26, 5.11, 6.73], [-1.88, 5.04, 7.45], [-1.88, 3.5, 8.35], [-1.88, 6.37, 8.61], [-11.26, 1.67, 9.28], [-1.88, 2.07, 9.5], [-11.26, 0.05, 10.18], [-1.88, 0.38, 10.38], [-1.88, 2.94, 11.09], [-1.88, 5.83, 11.13], [-11.26, 0.97, 11.97], [-1.88, 4.42, 12.23], [-1.88, 1.07, 12.52], [-11.26, 4.5, 12.79], [-11.26, 7.04, 13.62], [-1.88, 2.56, 13.65], [-1.88, 5.06, 14.32], [-11.26, 5.43, 14.5], [-1.88, 3.36, 15.3], [-11.26, 3.73, 15.48], [-11.26, 6.24, 16.15], [-1.88, 1.75, 16.18], [-1.88, 4.29, 17.01], [-1.88, 0.34, 17.29], [-11.26, 4.41, 17.56], [-11.26, 0.46, 17.84], [-11.26, 3.0, 18.67], [-11.26, 5.9, 18.7], [-1.88, 1.02, 19.37], [-11.26, 1.39, 19.55], [-11.26, 6.7, 20.35], [-1.88, 7.07, 20.53], [-11.26, 2.19, 21.2], [-11.26, 5.09, 21.23], [-1.88, 0.23, 22.07], [-11.27, 3.68, 22.34], [-11.26, 0.34, 22.62], [-1.87, 3.8, 22.88], [-1.85, 6.32, 23.74], [-11.3, 1.8, 23.78], [-11.26, 4.36, 24.5], [-1.9, 4.73, 24.69], [-11.3, 2.68, 25.36], [-1.93, 3.12, 25.56], [-2.03, 5.79, 26.27], [-11.46, 1.39, 26.63], [-1.89, 7.16, 27.39], [-11.24, 7.15, 27.8], [-7.51, 5.11, 6.73], [-9.39, 5.04, 7.45], [-9.39, 3.5, 8.35], [-9.39, 6.37, 8.61], [-7.51, 1.67, 9.28], [-9.39, 2.07, 9.5], [-7.51, 0.05, 10.18], [-9.39, 0.38, 10.38], [-9.39, 2.94, 11.09], [-9.39, 5.83, 11.13], [-7.51, 0.97, 11.97], [-9.39, 4.42, 12.23], [-9.39, 1.07, 12.52], [-7.51, 4.5, 12.79], [-7.51, 7.04, 13.62], [-9.39, 2.56, 13.65], [-9.39, 5.06, 14.32], [-7.51, 5.43, 14.5], [-9.39, 3.36, 15.3], [-7.51, 3.73, 15.48], [-7.51, 6.24, 16.15], [-9.39, 1.75, 16.18], [-9.39, 4.29, 17.01], [-9.39, 0.34, 17.29], [-7.51, 4.41, 17.56], [-7.51, 0.46, 17.84], [-7.51, 3.0, 18.67], [-7.51, 5.9, 18.7], [-9.39, 1.02, 19.37], [-7.51, 1.39, 19.55], [-7.51, 6.7, 20.35], [-9.39, 7.07, 20.53], [-7.51, 2.19, 21.2], [-7.51, 5.09, 21.23], [-9.39, 0.25, 22.06], [-7.5, 3.68, 22.34], [-7.51, 0.31, 22.63], [-9.39, 3.74, 22.89], [-9.38, 6.25, 23.68], [-7.48, 1.77, 23.78], [-7.5, 4.33, 24.48], [-9.36, 4.62, 24.65], [-7.45, 2.6, 25.39], [-9.37, 2.99, 25.57], [-9.36, 5.69, 26.16], [-7.27, 1.13, 26.53], [-9.3, 6.93, 27.41], [-7.44, 6.57, 28.13], [-3.38, 1.22, 47.03], [-3.75, 4.96, 46.85], [-1.37, 1.77, 45.93], [-2.23, 5.5, 45.96], [-6.03, 6.31, 45.23], [-2.95, 7.0, 44.9], [-3.1, 1.35, 44.41], [-11.2, 1.95, 44.14], [-4.74, 6.63, 43.32], [-10.77, 0.29, 43.34], [-2.32, 3.28, 42.51], [-1.0, 0.24, 42.09], [-3.62, 0.99, 41.91], [-4.19, 5.35, 41.48], [-1.76, 1.97, 40.69], [-2.6, 5.87, 40.66], [-6.52, 6.69, 39.9], [-3.46, 7.15, 39.4], [-12.33, 6.64, 39.3], [-11.77, 2.18, 38.79], [-5.27, 6.9, 38.0], [-11.31, 0.53, 38.03], [-9.72, 1.06, 37.22], [-1.52, 0.53, 36.73], [-1.66, 6.18, 36.64], [-4.72, 5.64, 36.15], [-2.29, 2.27, 35.37], [-3.13, 6.17, 35.34], [-2.67, 4.53, 34.58], [-2.12, 0.07, 34.07], [-12.86, 6.98, 34.06], [-0.98, 2.44, 33.44], [-5.8, 7.15, 32.62], [-0.58, 0.75, 32.7], [-10.18, 1.2, 31.89], [-2.01, 0.82, 31.36], [-2.61, 6.19, 31.75], [-5.44, 6.12, 30.53], [-2.8, 2.46, 30.13], [-3.59, 6.12, 30.07], [-3.44, 4.47, 29.36], [-1.9, 6.9, 29.38], [-12.15, 6.14, 47.03], [-10.64, 2.5, 46.85], [-10.13, 6.69, 45.93], [-9.12, 3.04, 45.96], [-1.65, 3.85, 45.23], [-9.83, 4.54, 44.9], [-11.86, 6.27, 44.41], [-8.69, 6.87, 44.14], [-11.62, 4.17, 43.32], [-8.26, 5.21, 43.34], [-9.2, 0.82, 42.51], [-9.76, 5.16, 42.09], [-12.38, 5.91, 41.91], [-11.07, 2.89, 41.48], [-10.52, 6.89, 40.69], [-9.48, 3.41, 40.66], [-2.14, 4.23, 39.9], [-10.34, 4.69, 39.4], [-7.95, 4.18, 39.3], [-9.27, 7.1, 38.79], [-12.15, 4.44, 38.0], [-8.81, 5.46, 38.03], [-7.22, 5.98, 37.22], [-10.28, 5.45, 36.73], [-8.54, 3.72, 36.64], [-11.6, 3.18, 36.15], [-11.05, 7.19, 35.37], [-10.01, 3.71, 35.34], [-9.55, 2.07, 34.58], [-10.85, 5.03, 34.12], [-8.49, 4.47, 33.99], [-7.88, 0.1, 33.43], [-1.39, 4.63, 32.7], [-9.37, 5.78, 32.75], [-7.82, 6.27, 31.84], [-10.87, 5.78, 31.53], [-9.13, 3.93, 31.49], [-12.17, 3.6, 30.55], [-9.37, 0.15, 30.08], [-10.37, 3.84, 30.05], [-9.87, 2.27, 29.33], [-9.65, 5.27, 29.06], [-7.77, 3.68, 47.03], [-6.26, 0.04, 46.85], [-5.75, 4.23, 45.93], [-4.74, 0.58, 45.96], [-8.53, 1.39, 45.23], [-5.45, 2.08, 44.9], [-7.48, 3.81, 44.41], [-4.31, 4.41, 44.14], [-7.24, 1.71, 43.32], [-3.88, 2.75, 43.34], [-6.7, 5.74, 42.51], [-5.38, 2.7, 42.09], [-8.0, 3.45, 41.91], [-6.69, 0.43, 41.48], [-6.14, 4.43, 40.69], [-5.1, 0.95, 40.66], [-9.02, 1.77, 39.9], [-5.96, 2.23, 39.4], [-3.57, 1.72, 39.3], [-4.89, 4.64, 38.79], [-7.77, 1.98, 38.0], [-4.43, 2.99, 38.03], [-2.83, 3.52, 37.22], [-5.9, 2.99, 36.73], [-4.16, 1.26, 36.64], [-7.22, 0.72, 36.15], [-6.67, 4.73, 35.37], [-5.63, 1.25, 35.34], [-7.05, 6.99, 34.58], [-6.49, 2.56, 34.11], [-4.12, 2.03, 34.02], [-5.44, 4.93, 33.37], [-8.3, 2.32, 32.83], [-4.97, 3.23, 32.72], [-3.33, 3.66, 31.94], [-6.55, 3.2, 31.44], [-4.77, 1.58, 31.41], [-7.27, 0.68, 29.64], [-7.36, 5.14, 29.94], [-5.98, 2.01, 29.79], [-4.41, 1.57, 28.85], [-6.61, 3.45, 28.85]], "relaxed_positions_A": [[-3.75, 5.11, 6.73], [-5.63, 5.04, 7.45], [-5.63, 3.5, 8.35], [-5.64, 6.37, 8.61], [-3.75, 1.67, 9.28], [-5.63, 2.07, 9.5], [-3.75, 0.05, 10.18], [-5.63, 0.38, 10.38], [-5.63, 2.94, 11.09], [-5.63, 5.83, 11.13], [-3.76, 0.97, 11.97], [-5.63, 4.42, 12.23], [-5.63, 1.07, 12.52], [-3.76, 4.5, 12.79], [-3.75, 7.04, 13.62], [-5.63, 2.56, 13.65], [-5.63, 5.06, 14.32], [-3.75, 5.43, 14.5], [-5.63, 3.36, 15.3], [-3.75, 3.73, 15.48], [-3.75, 6.24, 16.15], [-5.63, 1.75, 16.18], [-5.63, 4.29, 17.01], [-5.63, 0.34, 17.29], [-3.75, 4.41, 17.56], [-3.75, 0.46, 17.84], [-3.75, 3.0, 18.67], [-3.75, 5.9, 18.7], [-5.63, 1.02, 19.37], [-3.75, 1.39, 19.55], [-3.75, 6.7, 20.35], [-5.63, 7.07, 20.53], [-3.75, 2.19, 21.2], [-3.75, 5.09, 21.23], [-5.63, 0.25, 22.05], [-3.76, 3.68, 22.33], [-3.76, 0.35, 22.61], [-5.63, 3.81, 22.87], [-5.67, 6.34, 23.73], [-3.75, 1.87, 23.71], [-3.77, 4.42, 24.42], [-5.63, 4.75, 24.7], [-3.77, 2.73, 25.3], [-5.6, 3.12, 25.56], [-5.52, 5.8, 26.28], [-3.76, 1.19, 26.25], [-5.73, 7.21, 27.36], [-3.99, 7.25, 28.35], [-11.26, 5.11, 6.73], [-1.88, 5.04, 7.45], [-1.88, 3.5, 8.35], [-1.88, 6.37, 8.61], [-11.26, 1.67, 9.28], [-1.88, 2.07, 9.5], [-11.26, 0.05, 10.18], [-1.88, 0.38, 10.38], [-1.88, 2.94, 11.09], [-1.88, 5.83, 11.13], [-11.26, 0.97, 11.97], [-1.88, 4.42, 12.23], [-1.88, 1.07, 12.52], [-11.26, 4.5, 12.79], [-11.26, 7.04, 13.62], [-1.88, 2.56, 13.65], [-1.88, 5.06, 14.32], [-11.26, 5.43, 14.5], [-1.88, 3.36, 15.3], [-11.26, 3.73, 15.48], [-11.26, 6.24, 16.15], [-1.88, 1.75, 16.18], [-1.88, 4.29, 17.01], [-1.88, 0.34, 17.29], [-11.26, 4.41, 17.56], [-11.26, 0.46, 17.84], [-11.26, 3.0, 18.67], [-11.26, 5.9, 18.7], [-1.88, 1.02, 19.37], [-11.26, 1.39, 19.55], [-11.26, 6.7, 20.35], [-1.88, 7.07, 20.53], [-11.26, 2.19, 21.2], [-11.26, 5.09, 21.23], [-1.88, 0.23, 22.07], [-11.27, 3.68, 22.34], [-11.26, 0.35, 22.61], [-1.87, 3.81, 22.88], [-1.85, 6.33, 23.72], [-11.29, 1.82, 23.78], [-11.26, 4.37, 24.48], [-1.9, 4.74, 24.67], [-11.29, 2.7, 25.36], [-1.92, 3.13, 25.57], [-2.03, 5.79, 26.26], [-11.45, 1.39, 26.6], [-1.9, 7.16, 27.38], [-11.25, 7.2, 27.78], [-7.51, 5.11, 6.73], [-9.39, 5.04, 7.45], [-9.39, 3.5, 8.35], [-9.39, 6.37, 8.61], [-7.51, 1.67, 9.28], [-9.39, 2.07, 9.5], [-7.51, 0.05, 10.18], [-9.39, 0.38, 10.38], [-9.39, 2.94, 11.09], [-9.39, 5.83, 11.13], [-7.51, 0.97, 11.97], [-9.39, 4.42, 12.23], [-9.39, 1.07, 12.52], [-7.51, 4.5, 12.79], [-7.51, 7.04, 13.62], [-9.39, 2.56, 13.65], [-9.39, 5.06, 14.32], [-7.51, 5.43, 14.5], [-9.39, 3.36, 15.3], [-7.51, 3.73, 15.48], [-7.51, 6.24, 16.15], [-9.39, 1.75, 16.18], [-9.39, 4.29, 17.01], [-9.39, 0.34, 17.29], [-7.51, 4.41, 17.56], [-7.51, 0.46, 17.84], [-7.51, 3.0, 18.67], [-7.51, 5.9, 18.7], [-9.39, 1.02, 19.37], [-7.51, 1.39, 19.55], [-7.51, 6.7, 20.35], [-9.39, 7.07, 20.53], [-7.51, 2.19, 21.2], [-7.51, 5.09, 21.23], [-9.39, 0.25, 22.06], [-7.5, 3.68, 22.34], [-7.51, 0.33, 22.61], [-9.39, 3.75, 22.89], [-9.38, 6.26, 23.66], [-7.48, 1.79, 23.78], [-7.5, 4.36, 24.47], [-9.37, 4.64, 24.63], [-7.45, 2.63, 25.39], [-9.37, 3.02, 25.57], [-9.38, 5.71, 26.14], [-7.26, 1.16, 26.53], [-9.32, 6.95, 27.38], [-7.46, 6.59, 28.1], [-3.37, 1.19, 47.09], [-3.73, 4.93, 46.91], [-1.35, 1.74, 45.99], [-2.21, 5.47, 46.02], [-6.01, 6.28, 45.29], [-2.93, 6.98, 44.96], [-3.08, 1.32, 44.47], [-11.18, 1.92, 44.21], [-4.72, 6.6, 43.39], [-10.75, 0.26, 43.41], [-2.3, 3.25, 42.57], [-0.98, 0.21, 42.16], [-3.6, 0.96, 41.97], [-4.17, 5.32, 41.54], [-1.74, 1.94, 40.76], [-2.58, 5.84, 40.73], [-6.5, 6.66, 39.97], [-3.44, 7.12, 39.46], [-12.31, 6.61, 39.37], [-11.75, 2.15, 38.86], [-5.25, 6.87, 38.07], [-11.29, 0.5, 38.1], [-9.7, 1.03, 37.29], [-1.5, 0.5, 36.79], [-1.64, 6.15, 36.71], [-4.7, 5.61, 36.22], [-2.27, 2.24, 35.43], [-3.11, 6.14, 35.4], [-2.65, 4.5, 34.64], [-2.1, 0.05, 34.15], [-12.85, 6.91, 34.09], [-0.94, 2.42, 33.5], [-5.79, 7.16, 32.65], [-0.58, 0.72, 32.76], [-10.2, 1.17, 31.94], [-2.0, 0.85, 31.42], [-2.66, 6.19, 31.78], [-5.48, 6.21, 30.52], [-2.81, 2.44, 30.11], [-3.62, 6.14, 30.08], [-3.57, 4.46, 29.43], [-1.88, 6.76, 29.35], [-12.13, 6.12, 47.09], [-10.62, 2.47, 46.91], [-10.11, 6.66, 45.99], [-9.1, 3.01, 46.02], [-1.63, 3.82, 45.29], [-9.82, 4.51, 44.96], [-11.84, 6.24, 44.47], [-8.68, 6.84, 44.21], [-11.6, 4.14, 43.39], [-8.24, 5.18, 43.41], [-9.18, 0.79, 42.57], [-9.74, 5.13, 42.16], [-12.36, 5.88, 41.97], [-11.06, 2.86, 41.54], [-10.5, 6.86, 40.76], [-9.46, 3.38, 40.73], [-2.12, 4.2, 39.97], [-10.32, 4.66, 39.46], [-7.93, 4.15, 39.37], [-9.25, 7.07, 38.86], [-12.13, 4.41, 38.07], [-8.79, 5.43, 38.1], [-7.2, 5.95, 37.29], [-10.26, 5.42, 36.79], [-8.52, 3.69, 36.71], [-11.58, 3.15, 36.22], [-11.03, 7.16, 35.43], [-9.99, 3.68, 35.4], [-9.53, 2.04, 34.64], [-10.83, 5.0, 34.2], [-8.48, 4.42, 34.03], [-7.86, 0.06, 33.49], [-1.38, 4.63, 32.74], [-9.37, 5.74, 32.8], [-7.83, 6.27, 31.91], [-10.86, 5.77, 31.59], [-9.14, 3.93, 31.49], [-12.19, 3.64, 30.56], [-9.38, 0.12, 30.09], [-10.4, 3.85, 30.06], [-9.92, 2.27, 29.35], [-9.72, 5.31, 29.07], [-7.75, 3.65, 47.09], [-6.24, 0.01, 46.91], [-5.73, 4.2, 45.99], [-4.72, 0.55, 46.02], [-8.51, 1.36, 45.29], [-5.43, 2.05, 44.96], [-7.46, 3.78, 44.47], [-4.3, 4.38, 44.21], [-7.22, 1.68, 43.39], [-3.86, 2.72, 43.41], [-6.68, 5.72, 42.57], [-5.36, 2.67, 42.16], [-7.98, 3.42, 41.97], [-6.68, 0.4, 41.54], [-6.12, 4.4, 40.76], [-5.08, 0.92, 40.73], [-9.0, 1.74, 39.97], [-5.94, 2.2, 39.46], [-3.55, 1.69, 39.37], [-4.87, 4.61, 38.86], [-7.75, 1.95, 38.07], [-4.41, 2.96, 38.1], [-2.82, 3.49, 37.29], [-5.88, 2.96, 36.79], [-4.14, 1.23, 36.71], [-7.2, 0.69, 36.22], [-6.65, 4.7, 35.43], [-5.61, 1.22, 35.4], [-7.03, 6.96, 34.64], [-6.47, 2.53, 34.17], [-4.11, 1.97, 34.05], [-5.41, 4.91, 33.41], [-8.29, 2.3, 32.84], [-4.96, 3.2, 32.75], [-3.32, 3.62, 32.0], [-6.52, 3.22, 31.47], [-4.75, 1.59, 31.4], [-7.26, 0.67, 29.67], [-7.4, 5.19, 29.93], [-6.0, 2.02, 29.8], [-4.47, 1.56, 28.83], [-6.66, 3.45, 28.87]], "largest_force_eV_per_A": 0.061}, "notes_on_the_results": {"warnings": ["AlNbO₄'s bare levels, and so the dipole, are those of its partly filled plane, and may be far from a real surface's. So may the line-up, where the crystals hardly bond.", "GdTaO₄'s bare levels, and so the dipole, are those of its partly filled plane, and may be far from a real surface's. So may the line-up, where the crystals hardly bond.", "The joined cell has rearranged, moving an atom of O in GdTaO₄ by 2.8 Å, and another search could end elsewhere."]}, "run_times": ["structure search with the learned potential PET-MAD and D3 (270 atoms): 1,033 s on 16 vCPUs (AMD EPYC).", "r²SCAN+rVV10 potentials and edges of a bulk crystal in our DFT code (12 atoms): 6 s on 16 vCPUs (AMD EPYC).", "HSE06 band edges of a bulk crystal in our DFT code (12 atoms): 10 s on 16 vCPUs (AMD EPYC).", "r²SCAN+rVV10 potentials and edges of a bulk crystal in our DFT code (12 atoms): 5 s on 16 vCPUs (AMD EPYC).", "HSE06 band edges of a bulk crystal in our DFT code (12 atoms): 31 s on 16 vCPUs (AMD EPYC).", "r²SCAN+rVV10 relaxation of a slab in our DFT code, 3 runs (126 to 270 atoms): 390 to 4,019 s each on 16 vCPUs (AMD EPYC).", "r²SCAN+rVV10 single point of a slab in our DFT code, 2 runs (126 to 270 atoms): 245 to 1,717 s each on 16 vCPUs (AMD EPYC, Intel Xeon).", "r²SCAN+rVV10 relaxation of a slab in our DFT code (144 atoms): 97 s on 16 vCPUs (AMD EPYC).", "r²SCAN+rVV10 single point of a slab in our DFT code (144 atoms): 95 s on 16 vCPUs (AMD EPYC)."]}